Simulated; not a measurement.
{"series": "In clusters on monolayer MoTe₂", "what_changes": "the number of atoms", "about": "These values are gathered from the members' own records, and the series may have further members that aren't given here. A pair of members is compared in the methods that have both. The methods disagree on it if two put it in opposite orders, each by more than any stated margin, and it's otherwise too close to tell if one is within that margin. Signs are counted likewise. A percentage is null where the mean size is within the margin. Agreement between methods doesn't show that they're right.", "quantities": [{"quantity": "binding of the last atom, against a lone adatom, in eV", "methods_and_checks": ["Slab DFT in our DFT code, on the lowest flat and heaped clusters that a search with learned potentials and DFT found. Each semilocal method relaxed those, and any hybrid's or VASP's values are single points. A positive binding is a gain. One that breaks or much stretches a bond of the slab counts as reacted, and is used only where no other was found, or where most clusters react. A cluster is heaped if an atom sits on top of others, or stands over 1.2 Å above one and clearly further from the slab, so an upright one counts. Any other is called flat, and can be tilted, puckered or even three-dimensional. Either may be a saddle. This method missed our own marks against measurements. In r²SCAN+rVV10, dimers' binding on metals had a median error of 47% (0.09 eV; always guessing the measured median gives 34%), too strong in 6 of 14, with the right sign in 10 of 11 changes over 0.1 eV. Lone atoms' binding, nearly all on metals, had a median error of 26% (0.53 eV; always guessing the measured median gives 15%), too strong in 21 of 26, with the right sign in 48 of 62 changes over 0.1 eV. Whether the flat cluster of six is the lower gave the observed wetting in 50 of 59 pairs, and wrongly said 'wets' in 9 and 'does not wet' in 0, while guessing that metals alone are wetted gets 50. No nitride, silica or passivated face was among these. The search can miss a form's lowest cluster, and the slab, its mesh or a sheet's cell can be too small. A search of twice the effort from another seed, on 25 random pairs whose surface mostly stays intact, ended over 0.1 eV lower for 8 of 129 structures and as much higher for 1 (by at most 1.2 eV, or 11% of that one's binding against free atoms). It found 6 forms that the first hadn't, and missed 3. With a denser mesh (and a metal one layer thicker) or a wider sheet, the binding per atom of 12 clusters of four against free atoms moved by at most 0.09 eV (2%). Heaped less flat moved by at most 0.11 eV (10% of its mean size), but for one case whose new search missed the lowest heap, by 2.0 eV."], "members": [{"member": "2 atoms", "note": "Its own record lists doubts.", "r²SCAN+rVV10": 0.2, "PBEsol": 0.37, "rev-vdW-DF2": 0.34, "HSE06+D3(BJ)": -0.01}, {"member": "3 atoms", "note": "Its own record lists doubts.", "r²SCAN+rVV10": 0.55, "PBEsol": 0.67, "rev-vdW-DF2": 0.6}, {"member": "4 atoms", "note": "Its own record lists doubts.", "r²SCAN+rVV10": 1.14, "PBEsol": 1.25, "rev-vdW-DF2": 1.13}, {"member": "5 atoms", "note": "Its own record lists doubts.", "r²SCAN+rVV10": 0.56, "PBEsol": 0.62, "rev-vdW-DF2": 0.54}, {"member": "6 atoms", "note": "Its own record lists doubts.", "r²SCAN+rVV10": 0.89, "PBEsol": 1.07, "rev-vdW-DF2": 0.86}], "agreement": {"margin": 0.05, "all methods": {"on_each_member's_sign": {"agree": 4, "disagree": 0, "too_close_to_tell": 1}, "on_each_pair's_order": {"agree": 9, "disagree": 0, "too_close_to_tell": 1}}, "PBEsol against r²SCAN+rVV10": {"on_each_member's_sign": {"agree": 5, "disagree": 0}, "on_each_pair's_order": {"agree": 9, "disagree": 0, "too_close_to_tell": 1}, "mean_difference": 0.128, "mean_absolute_difference_as_percent_of_the_mean_size": 19.2, "mean_absolute_difference_in_changes_between_members_as_percent_of_their_mean_size": 13.5}, "rev-vdW-DF2 against r²SCAN+rVV10": {"on_each_member's_sign": {"agree": 5, "disagree": 0}, "on_each_pair's_order": {"agree": 9, "disagree": 0, "too_close_to_tell": 1}, "mean_difference": 0.026, "mean_absolute_difference_as_percent_of_the_mean_size": 7.5, "mean_absolute_difference_in_changes_between_members_as_percent_of_their_mean_size": 18.5}}}, {"quantity": "heaped less flat, for the whole cluster (positive if flat is lower), in eV", "methods_and_checks": ["Slab DFT in our DFT code, on the lowest flat and heaped clusters that a search with learned potentials and DFT found. Each semilocal method relaxed those, and any hybrid's or VASP's values are single points. A positive binding is a gain. One that breaks or much stretches a bond of the slab counts as reacted, and is used only where no other was found, or where most clusters react. A cluster is heaped if an atom sits on top of others, or stands over 1.2 Å above one and clearly further from the slab, so an upright one counts. Any other is called flat, and can be tilted, puckered or even three-dimensional. Either may be a saddle. This method missed our own marks against measurements. In r²SCAN+rVV10, dimers' binding on metals had a median error of 47% (0.09 eV; always guessing the measured median gives 34%), too strong in 6 of 14, with the right sign in 10 of 11 changes over 0.1 eV. Lone atoms' binding, nearly all on metals, had a median error of 26% (0.53 eV; always guessing the measured median gives 15%), too strong in 21 of 26, with the right sign in 48 of 62 changes over 0.1 eV. Whether the flat cluster of six is the lower gave the observed wetting in 50 of 59 pairs, and wrongly said 'wets' in 9 and 'does not wet' in 0, while guessing that metals alone are wetted gets 50. No nitride, silica or passivated face was among these. The search can miss a form's lowest cluster, and the slab, its mesh or a sheet's cell can be too small. A search of twice the effort from another seed, on 25 random pairs whose surface mostly stays intact, ended over 0.1 eV lower for 8 of 129 structures and as much higher for 1 (by at most 1.2 eV, or 11% of that one's binding against free atoms). It found 6 forms that the first hadn't, and missed 3. With a denser mesh (and a metal one layer thicker) or a wider sheet, the binding per atom of 12 clusters of four against free atoms moved by at most 0.09 eV (2%). Heaped less flat moved by at most 0.11 eV (10% of its mean size), but for one case whose new search missed the lowest heap, by 2.0 eV."], "members": [{"member": "3 atoms", "note": "Its own record lists doubts.", "r²SCAN+rVV10": 0.4, "PBEsol": 0.42}, {"member": "4 atoms", "note": "Its own record lists doubts.", "r²SCAN+rVV10": 0.67, "PBEsol": 0.53, "rev-vdW-DF2": 0.59, "HSE06+D3(BJ)": 0.7}, {"member": "5 atoms", "note": "Its own record lists doubts.", "r²SCAN+rVV10": 0.12, "PBEsol": -0.02, "rev-vdW-DF2": 0.09}, {"member": "6 atoms", "note": "Its own record lists doubts.", "r²SCAN+rVV10": 0.1, "PBEsol": -0.14, "rev-vdW-DF2": 0.02, "HSE06+D3(BJ)": 0.43}], "agreement": {"margin": 0.05, "all methods": {"on_each_member's_sign": {"agree": 2, "disagree": 1, "too_close_to_tell": 1}, "on_each_pair's_order": {"agree": 5, "disagree": 0, "too_close_to_tell": 1}}, "PBEsol against r²SCAN+rVV10": {"on_each_member's_sign": {"agree": 2, "disagree": 1, "too_close_to_tell": 1}, "on_each_pair's_order": {"agree": 5, "disagree": 0, "too_close_to_tell": 1}, "mean_difference": -0.125, "mean_absolute_difference_as_percent_of_the_mean_size": 41.9, "mean_absolute_difference_in_changes_between_members_as_percent_of_their_mean_size": 39.2}, "rev-vdW-DF2 against r²SCAN+rVV10": {"on_each_member's_sign": {"agree": 2, "disagree": 0, "too_close_to_tell": 1}, "on_each_pair's_order": {"agree": 2, "disagree": 0, "too_close_to_tell": 1}, "mean_difference": -0.0633, "mean_absolute_difference_as_percent_of_the_mean_size": 21.3, "mean_absolute_difference_in_changes_between_members_as_percent_of_their_mean_size": 8.8}, "HSE06+D3(BJ) against r²SCAN+rVV10": {"on_each_member's_sign": {"agree": 2, "disagree": 0}, "on_each_pair's_order": {"agree": 1, "disagree": 0}, "mean_difference": 0.18, "mean_absolute_difference_as_percent_of_the_mean_size": 46.8, "mean_absolute_difference_in_changes_between_members_as_percent_of_their_mean_size": 52.6}}}]}